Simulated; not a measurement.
{"property": "segregation of a dopant, solute or vacancy to a planar fault", "host": "MoSi2", "host_structure": "C11b", "fault": "stacking fault on (1 1 0), with a shift of 1/4[1 -1 1]", "guest": "Hf on a site of Mo", "series": ["Guests on sites of Mo at the stacking fault on (1 1 0), with a shift of 1/4[1 -1 1] in C11b MoSi2"], "definition": "A segregation energy is that of the cell with the guest at a site, less that with it at the reference, 12.4 Å from the fault's middle. A negative one means that the fault binds the guest.", "method": "r²SCAN, with plane waves and PAW, in a fixed periodic cell of 132 sites, in which the faults lie 25 Å apart and the guest 9.0 Å from its images. The learned potential PET-MAD, which knows no charge, relaxed 15 starts, with the guest or its neighbours pushed off each site. r²SCAN relaxed every atom, from each ideal site, keeping each start's symmetry. The plane waves faded out smoothly about a cutoff of 450 eV, with Gaussian smearing of 0.2 eV, and energies are taken to zero width. It was relaxed on 3×3×1 k-points, and its energy is on 8×8×2. The DFT code's search for lower electronic states ran on each final structure, on the coarser mesh, and included magnetic ones. PBEsol and RPBE repeated the main sites as single points on r²SCAN's structures, at 300 and 300 eV. The structures were scaled by 0.998 for PBEsol and 1.010 for RPBE, which brings the pure host to that functional's own volume. There is no spin–orbit coupling, and no vibration or temperature. Neighbours are listed out to 3.14 Å, or to 1.22 times the nearest one's distance if that is more.", "known_errors": "These segregation energies haven't been checked against measurements. Wider or longer cells, or denser k-meshes, moved the energies of ten substitutional solutes in nonmagnetic elemental metals by 0.005 eV (5%) on average, and at most by 0.02. Larger cells weren't tried in compounds. A search with three times the starts and no symmetry changed one of 13 cases drawn at random, none of them an interstitial, by over 0.01 eV. That was Ni in TiN, by 0.06, which can leave its site in several directions. A metal's expansion is an estimate, corrected by the finer mesh's stress and a guessed stiffness, and can differ by 0.05 Å from its relaxed structure's.", "segregation_energy_on_the_site_nearest_the_fault's_middle_eV": {"r2SCAN": -0.238, "PBEsol": -0.182, "RPBE": -0.183}, "agreement": "The methods agree on the sign. They span 0.056, or 28% of their mean size.", "lowest_site_near_the_fault": {"height_ang": -3.35, "segregation_energy_eV": {"r2SCAN": -0.239, "PBEsol": -0.218, "RPBE": -0.216}}, "sites": [{"height_ang": -1.1, "segregation_energy_eV": {"r2SCAN": -0.238, "PBEsol": -0.182, "RPBE": -0.183}, "r2SCAN": {"without_the_guest": {"neighbours_ang": "2 Si at 2.573, 4 Si at 2.595, 2 Si at 2.606, 2 Si at 2.630", "bader_charge_e": 0.14}, "neighbours_ang": "2 Si at 2.599, 4 Si at 2.618, 2 Si at 2.648, 2 Si at 2.692, 2 Mo at 3.143", "move_off_the_site_ang": 0.03, "bader_charge_e": 1.22, "segregation_on_the_coarser_mesh_eV": -0.279}}, {"height_ang": -3.35, "segregation_energy_eV": {"r2SCAN": -0.239, "PBEsol": -0.218, "RPBE": -0.216}, "r2SCAN": {"without_the_guest": {"neighbours_ang": "2 Si at 2.596, 2 Si at 2.601, 2 Si at 2.607, 2 Si at 2.612, 2 Si at 2.623", "bader_charge_e": 0.16}, "neighbours_ang": "2 Si at 2.620, 2 Si at 2.627, 2 Si at 2.635, 2 Si at 2.643, 2 Si at 2.664", "move_off_the_site_ang": 0.02, "bader_charge_e": 1.19, "segregation_on_the_coarser_mesh_eV": -0.266}}, {"height_ang": -5.61, "segregation_energy_eV": {"r2SCAN": -0.058}, "r2SCAN": {"without_the_guest": {"neighbours_ang": "2 Si at 2.597, 4 Si at 2.603, 2 Si at 2.609, 2 Si at 2.624", "bader_charge_e": 0.16}, "neighbours_ang": "2 Si at 2.624, 2 Si at 2.632, 4 Si at 2.638, 2 Si at 2.644", "move_off_the_site_ang": 0.0, "bader_charge_e": 1.18, "segregation_on_the_coarser_mesh_eV": -0.074}}, {"height_ang": -10.15, "segregation_energy_eV": {"r2SCAN": 0.0}, "r2SCAN": {"without_the_guest": {"neighbours_ang": "8 Si at 2.604, 2 Si at 2.622", "bader_charge_e": 0.16}, "neighbours_ang": "2 Si at 2.622, 6 Si at 2.638, 2 Si at 2.643", "move_off_the_site_ang": 0.0, "bader_charge_e": 1.18, "segregation_on_the_coarser_mesh_eV": 0.001}}, {"height_ang": -12.41, "role": "the reference", "stands_at_eV": 0.0, "r2SCAN": {"without_the_guest": {"neighbours_ang": "8 Si at 2.604, 2 Si at 2.622", "bader_charge_e": 0.16}, "neighbours_ang": "2 Si at 2.623, 4 Si at 2.637, 4 Si at 2.642", "move_off_the_site_ang": 0.0, "bader_charge_e": 1.18}}], "relaxation_volume_at_the_reference_from_the_cell's_pressure_r2SCAN_ang3": 7.0, "clean_fault_r2SCAN": {"energy_mJ_per_m2": 323, "expansion_along_the_normal_ang": -0.08, "volume_for_each_site_ang3": 13.32}, "perfect_crystal_r2SCAN": {"space_group": "I4/mmm (139)", "unstrained_cell_to_which_the_indices_refer": {"a_ang": 3.202, "b_ang": 3.202, "c_ang": 7.818, "alpha": 90.0, "beta": 90.0, "gamma": 90.0}, "bulk_modulus_at_fixed_shape_and_sites_GPa": 222}, "structures_r2SCAN": {"about": "The atoms are those nearest the guest, in Å from it, with z along the fault's normal.", "cell_ang": [[9.035, 0.0, 0.0], [4.496, 7.837, 0.0], [-2.259, 0.0, 24.824]], "at_a_height_of_-1.1_ang": ["Hf 0.000 0.000 0.000", "Si 0.033 -1.369 2.209", "Si -0.033 1.370 2.208", "Si -2.248 -1.338 -0.040", "Si 2.248 1.337 -0.041", "Si 0.016 2.619 -0.018", "Si -0.015 -2.620 -0.018", "Si 1.136 0.657 -2.300", "Si -1.135 -0.659 -2.300", "Si -2.328 1.351 -0.034", "Si 2.329 -1.351 -0.034", "Mo 2.263 -0.005 2.179", "Mo -2.263 0.005 2.180", "Mo -1.140 1.951 -2.277", "Mo 1.141 -1.953 -2.277", "Si 2.271 2.601 2.187", "Si -2.272 -2.601 2.187", "Si 2.260 -2.617 2.195", "Si -2.260 2.617 2.195", "Si 1.137 3.268 -2.287", "Si -1.136 -3.269 -2.287", "Si -3.411 0.645 -2.289", "Si 3.412 -0.646 -2.290", "Mo 2.249 3.918 -0.029", "Mo 4.518 0.000 -0.026", "Mo -3.396 -1.973 -2.298", "Mo 3.397 1.972 -2.298", "Mo 0.000 -0.001 -4.555", "Si -1.154 0.649 4.434", "Si 1.154 -0.648 4.434"], "at_the_reference": ["Hf 0.000 0.000 0.000", "Si -2.270 -1.314 0.000", "Si 2.270 1.314 0.000", "Si -0.019 2.637 0.000", "Si -2.278 1.329 0.000", "Si 2.278 -1.329 0.000", "Si 0.019 -2.637 0.000", "Si -1.127 -0.653 2.299", "Si -1.127 -0.653 -2.299", "Si 1.127 0.653 2.299", "Si 1.127 0.653 -2.299", "Mo -1.142 1.971 2.292", "Mo 1.142 -1.971 -2.292", "Mo -1.142 1.972 -2.292", "Mo 1.142 -1.972 2.292", "Si -3.405 0.646 2.269", "Si 1.134 3.274 2.269", "Si -1.134 -3.274 -2.269", "Si 3.405 -0.646 -2.269", "Si -3.405 0.647 -2.269", "Si 1.133 3.275 -2.269", "Si -1.133 -3.275 2.269", "Si 3.405 -0.647 2.269", "Mo 2.248 3.918 0.000", "Mo 4.517 0.000 0.000", "Mo -3.392 -1.965 2.289", "Mo -3.392 -1.964 -2.289", "Mo 3.392 1.964 2.289", "Mo 3.392 1.965 -2.289", "Mo 0.000 0.001 -4.557"]}, "run_times": ["r²SCAN relaxation of the perfect crystal, in the DFT code (3 atoms): 56 s on 8 vCPUs (AMD EPYC).", "a search of a boundary's structures on the learned potential PET-MAD (33 atoms): 34 s on 16 vCPUs (Intel Xeon).", "r²SCAN relaxation of a fault, with single points of it and of the perfect crystal, in the DFT code (33 atoms): 749 s on 16 vCPUs (AMD EPYC).", "a search of a guest's sites and forms on the learned potential PET-MAD (132 atoms): 61 s on 16 vCPUs (AMD EPYC).", "r²SCAN runs of the wide cell without a guest, in the DFT code, 2 runs (132 atoms): 229 to 306 s each on 16 vCPUs (AMD EPYC, Intel Xeon).", "r²SCAN relaxation and single point of a guest at one site, in the DFT code, 5 runs (132 atoms): 589 to 1,427 s each on 16 vCPUs (AMD EPYC, Intel Xeon).", "PBEsol search for the perfect crystal's volume, in the DFT code (3 atoms): 12 s on 8 vCPUs (AMD EPYC).", "PBEsol single points on r²SCAN's structures, in the DFT code, 3 runs (132 atoms): 396 to 2,026 s each on 16 vCPUs (Intel Xeon).", "RPBE search for the perfect crystal's volume, in the DFT code (3 atoms): 15 s on 8 vCPUs (AMD EPYC).", "RPBE single points on r²SCAN's structures, in the DFT code, 3 runs (132 atoms): 196 to 327 s each on 16 vCPUs (AMD EPYC)."]}